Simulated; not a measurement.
{"series": "Adsorption of N on NHx-ended nitrides, beyond DFT", "what_changes": "the nitride", "about": "These values are gathered from the members' own records, and the series may have further members that aren't given here. A pair of members is compared in the methods that have both. The methods disagree on it if two put it in opposite orders, each by more than any stated margin, and it's otherwise too close to tell if one is within that margin. Signs are counted likewise. A percentage is null where the mean size is within the margin. Agreement between methods doesn't show that they're right.", "quantities": [{"quantity": "adsorption energy, in eV", "methods_and_checks": ["Plane-wave PAW DFT, with one adsorbate in a periodic slab's cell. A learned potential proposed the poses, r²SCAN+rVV10 relaxed the best, and the other functionals took its lowest structure, which they relaxed again on metals and left as it was elsewhere, so another form may be lower in them. Each value is for the lowest structure found in which the adsorbate stays whole, counted from the clean slab and the free adsorbate, and is negative for binding. A member that reacted in every start, or in effect in its lowest structure, is missing. Reactions weren't searched for and no barrier was calculated, so a member with no remark on a lower product may be only metastable too. Members can also differ in their cell, as each one's coverage shows, and unlike surfaces in their slab's thickness and in how fully they're ended. The methods beyond DFT are single points on r²SCAN+rVV10's structures. The RPA takes the whole slab and PBEsol's orbitals, and rSE adds renormalised single excitations. A CCSD(T)-corrected value is RPA+rSE's on the slab, or failing that r²SCAN+rVV10's, plus CCSD(T)'s difference from it on a capped cluster."], "members": [{"member": "TiN(111), with a full layer of NH in the places of the next N", "note": "1.1 per nm²; N bonded to the surface's Ti at 1.99 Å, with 2 Ti–N bonds of the slab opened; in r²SCAN+rVV10 its class is unchecked against measurements; in RPA its class is unchecked against measurements", "RPA": -3.06, "r²SCAN+rVV10": -3.37, "rev-vdW-DF2": -3.77, "vdW-DF2": -3.47, "RPBE": -3.35}, {"member": "θ-TaN(0001), with a full layer of NH in the places of the next N", "note": "1.1 per nm²; N bonded to the surface's Ta at 2.09 Å, with 2 Ta–N bonds of the slab opened; in r²SCAN+rVV10 its class is unchecked against measurements; in RPA its class is unchecked against measurements", "RPA": -3.14, "r²SCAN+rVV10": -3.42, "rev-vdW-DF2": -3.83, "vdW-DF2": -3.43, "RPBE": -3.38}], "agreement": {"margin": 0.05, "all methods": {"on_each_member's_sign": {"agree": 2, "disagree": 0}, "on_each_pair's_order": {"agree": 0, "disagree": 0, "too_close_to_tell": 1}}, "r²SCAN+rVV10 against RPA": {"on_each_member's_sign": {"agree": 2, "disagree": 0}, "on_each_pair's_order": {"agree": 0, "disagree": 0, "too_close_to_tell": 1}, "mean_difference": -0.295, "mean_absolute_difference_as_percent_of_the_mean_size": 9.5, "mean_absolute_difference_in_changes_between_members_as_percent_of_their_mean_size": 37.5}, "rev-vdW-DF2 against RPA": {"on_each_member's_sign": {"agree": 2, "disagree": 0}, "on_each_pair's_order": {"agree": 1, "disagree": 0}, "mean_difference": -0.7, "mean_absolute_difference_as_percent_of_the_mean_size": 22.6, "mean_absolute_difference_in_changes_between_members_as_percent_of_their_mean_size": 25.0}, "vdW-DF2 against RPA": {"on_each_member's_sign": {"agree": 2, "disagree": 0}, "on_each_pair's_order": {"agree": 0, "disagree": 0, "too_close_to_tell": 1}, "mean_difference": -0.35, "mean_absolute_difference_as_percent_of_the_mean_size": 11.3, "mean_absolute_difference_in_changes_between_members_as_percent_of_their_mean_size": 150.0}, "RPBE against RPA": {"on_each_member's_sign": {"agree": 2, "disagree": 0}, "on_each_pair's_order": {"agree": 0, "disagree": 0, "too_close_to_tell": 1}, "mean_difference": -0.265, "mean_absolute_difference_as_percent_of_the_mean_size": 8.5, "mean_absolute_difference_in_changes_between_members_as_percent_of_their_mean_size": 62.5}}}]}